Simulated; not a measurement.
{"series": "Local modes of C_Ge–F_i in germanium, by charge", "what_changes": "the charge", "about": "These values are gathered from the members' own records, and the series may have further members that aren't given here. A pair of members is compared in the methods that have both. The methods disagree on it if two put it in opposite orders, each by more than any stated margin, and it's otherwise too close to tell if one is within that margin. Signs are counted likewise. A percentage is null where the mean size is within the margin. Agreement between methods doesn't show that they're right.", "quantities": [{"quantity": "the harmonic wavenumber of the highest local vibrational mode of the defect's light atoms and their neighbours, in cm⁻¹", "methods_and_checks": ["Plane-wave PAW DFT in VASP, by finite displacements, in cells of 64 to 224 sites. Each method relaxes the defect itself, on one fixed lattice. A mode counts as local only outside the host's phonon bands, so a defect with none may still vibrate faster than one whose mode lies in a gap between them. Another method's value is for the mode that is highest in r²SCAN, though it may not be that method's own highest. It's r²SCAN's value times their ratio, which may be from a smaller cell or fewer k-points. A small v is a vacancy. For modes of heavier atoms, r²SCAN passed a check against 45 measured lines in semiconductors, with none in an oxide. It found no mode for one. Its harmonic values of the rest were 2.0% off on average and 9% at worst, and its changes between defects in one host were 8% off, with the right sign in 269 of the 270 that were over 3%. HSE06 was about 2% off, and PBEsol and RPBE 3 to 4% too low."], "members": [{"member": "-1", "note": "In r²SCAN it lies 87% above the host's phonon bands. The light atom with the largest share is C (94%), which is nearest to Ge at 2.09 Å and Ge at 2.09 Å.", "r²SCAN": 555.0, "HSE06": 575.0, "PBEsol": 544.0, "RPBE": 549.0}, {"member": "+1", "note": "In r²SCAN it lies 98% above the host's phonon bands. The light atom with the largest share is C (88%), which is nearest to Ge at 2.03 Å and Ge at 2.08 Å.", "r²SCAN": 587.0, "HSE06": 599.0, "PBEsol": 573.0, "RPBE": 582.0}], "agreement": {"margin": 10.0, "all methods": {"on_each_member's_sign": {"agree": 2, "disagree": 0}, "on_each_pair's_order": {"agree": 1, "disagree": 0}}, "HSE06 against r²SCAN": {"on_each_member's_sign": {"agree": 2, "disagree": 0}, "on_each_pair's_order": {"agree": 1, "disagree": 0}, "mean_difference": 16.0, "mean_absolute_difference_as_percent_of_the_mean_size": 2.8, "mean_absolute_difference_in_changes_between_members_as_percent_of_their_mean_size": 25.0}, "PBEsol against r²SCAN": {"on_each_member's_sign": {"agree": 2, "disagree": 0}, "on_each_pair's_order": {"agree": 1, "disagree": 0}, "mean_difference": -12.5, "mean_absolute_difference_as_percent_of_the_mean_size": 2.2, "mean_absolute_difference_in_changes_between_members_as_percent_of_their_mean_size": 9.4}, "RPBE against r²SCAN": {"on_each_member's_sign": {"agree": 2, "disagree": 0}, "on_each_pair's_order": {"agree": 1, "disagree": 0}, "mean_difference": -5.5, "mean_absolute_difference_as_percent_of_the_mean_size": 1.0, "mean_absolute_difference_in_changes_between_members_as_percent_of_their_mean_size": 3.1}}}]}